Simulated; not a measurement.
{"material": "amorphous Si₇₃Ta₁₄Al₁₃ oxynitride with 27% N", "family": "silicate, aluminate and oxynitride glasses", "design": {"Al": 13, "Mg": 0, "Sr": 0, "La": 0, "Y": 0, "Sc": 0, "Ta": 14, "Ti": 0, "nitrogen": 27}, "nominal_atomic_percent": {"Si": 26.39, "Ta": 5.06, "Al": 4.7, "O": 46.61, "N": 17.24}, "method": "One small cell of this glass, which a learned potential quenched from the melt. r²SCAN in the DFT code relaxed the atoms without spin, in a cell whose volume the potential had set, and HSE06 was run on the result. A gap lies between a cell's highest filled and lowest empty levels at Γ, so tail and defect states count. The formation energy is from the elements' crystals and O₂ and N₂ molecules, with no correction. The quench is many orders of magnitude faster than any real melt's, and the glass has no hydrogen or pores, so a deposited film may be denser or lighter. This composition may crystallise, unmix or lose nitrogen when it is really melted.", "check_against_measurements": "None of these values has been checked against measurements.", "atoms_in_the_cell": {"Al": 3, "N": 13, "O": 37, "Si": 21, "Ta": 4}, "shows_crystalline_order": false, "formation_energy_ev_per_atom": -2.351, "r2scan_gap_ev": 3.084, "hse06_gap_ev": 4.104, "relaxation": {"converged": true, "steps": 17, "energy_change_ev": -0.411, "largest_force_left_ev_per_angstrom": 0.034}, "structure_from_the_learned_potential": {"cubic_cell_side_angstrom": 10.21, "positions_angstrom": {"Al": [[0.728, 9.137, 1.145], [5.789, 7.478, 9.065], [0.605, 5.535, 8.291]], "N": [[9.925, 3.508, 4.404], [7.896, 5.847, 2.336], [0.605, 1.396, 2.664], [7.131, 3.786, 4.26], [0.099, 7.371, 8.319], [3.663, 0.052, 6.484], [4.223, 3.875, 9.904], [6.478, 7.003, 4.487], [7.207, 10.181, 0.335], [7.689, 3.518, 6.759], [5.272, 1.695, 9.814], [5.148, 9.193, 8.82], [2.37, 4.514, 3.949]], "O": [[7.758, 9.254, 5.237], [0.637, 6.209, 2.557], [2.753, 1.758, 8.511], [9.525, 8.217, 1.842], [7.027, 3.79, 9.423], [5.108, 7.017, 2.181], [1.676, 1.959, 6.103], [3.758, 7.422, 4.369], [5.071, 7.729, 6.694], [8.13, 7.206, 6.737], [4.743, 3.033, 7.371], [1.179, 10.011, 7.717], [8.614, 9.456, 8.269], [8.661, 3.168, 2.091], [1.091, 5.037, 6.646], [0.95, 3.834, 1.793], [0.064, 9.867, 4.814], [8.383, 0.227, 2.958], [2.085, 5.398, 9.177], [9.574, 10.177, 0.514], [8.657, 1.832, 8.829], [8.472, 1.506, 5.265], [6.166, 3.725, 1.687], [5.42, 1.87, 5.185], [2.776, 8.06, 7.767], [9.138, 7.223, 4.272], [7.126, 8.398, 2.22], [4.9, 5.248, 5.711], [4.936, 9.686, 4.006], [7.494, 7.259, 9.183], [3.155, 1.212, 4.111], [4.644, 9.658, 1.259], [2.94, 5.622, 1.412], [1.691, 8.774, 10.03], [9.512, 4.398, 8.624], [2.082, 9.125, 2.523], [4.581, 6.446, 9.643]], "Si": [[1.37, 8.519, 8.463], [4.398, 0.65, 5.024], [3.421, 5.382, 10.05], [8.496, 0.348, 9.461], [4.977, 6.835, 5.296], [4.15, 8.887, 7.466], [9.365, 6.765, 2.725], [8.274, 3.409, 8.425], [8.421, 3.122, 5.185], [5.79, 3.297, 0.169], [7.458, 4.139, 2.609], [6.633, 6.972, 2.771], [4.134, 2.561, 8.818], [8.167, 9.514, 1.631], [10.15, 2.945, 2.692], [7.875, 7.643, 5.226], [1.821, 5.049, 2.437], [2.275, 0.891, 7.21], [5.512, 0.032, 10.145], [8.662, 7.803, 8.171], [8.706, 0.117, 4.538]], "Ta": [[1.508, 0.335, 3.78], [4.1, 8.547, 2.738], [5.869, 3.606, 5.894], [1.413, 3.801, 5.347]]}}, "structure_relaxed_by_dft": {"cubic_cell_side_angstrom": 10.21, "positions_angstrom": {"Al": [[0.744, 9.097, 1.122], [5.846, 7.432, 9.167], [0.623, 5.483, 8.263]], "N": [[9.869, 3.65, 4.435], [7.793, 5.868, 2.335], [0.647, 1.589, 2.929], [7.073, 3.825, 4.25], [0.136, 7.324, 8.264], [3.822, 10.198, 6.511], [4.166, 3.838, 9.899], [6.451, 7.012, 4.517], [7.24, 10.172, 0.336], [7.629, 3.521, 6.747], [5.247, 1.67, 9.769], [5.164, 9.136, 8.909], [2.295, 4.522, 3.937]], "O": [[7.712, 9.291, 5.288], [0.578, 6.24, 2.567], [2.727, 1.836, 8.285], [9.484, 8.199, 1.746], [6.991, 3.786, 9.432], [5.016, 7.24, 2.282], [1.808, 1.661, 5.741], [3.749, 7.603, 4.473], [5.141, 7.668, 6.776], [8.149, 7.223, 6.73], [4.817, 3.085, 7.405], [1.27, 9.958, 7.613], [8.702, 9.447, 8.317], [8.607, 3.191, 2.1], [1.203, 4.869, 6.683], [0.867, 3.905, 1.765], [10.195, 9.806, 4.846], [8.429, 0.228, 2.95], [2.083, 5.422, 9.192], [9.615, 0.021, 0.56], [8.63, 1.833, 8.825], [8.463, 1.563, 5.208], [6.1, 3.706, 1.681], [5.218, 1.962, 5.088], [2.836, 8.003, 7.784], [9.08, 7.294, 4.224], [7.149, 8.422, 2.25], [4.832, 5.274, 5.668], [5.366, 9.613, 4.113], [7.552, 7.235, 9.182], [3.37, 0.534, 3.874], [4.687, 9.764, 1.337], [2.923, 5.602, 1.424], [1.681, 8.794, 9.971], [9.474, 4.39, 8.581], [1.939, 9.172, 2.526], [4.625, 6.401, 9.723]], "Si": [[1.406, 8.472, 8.412], [4.561, 0.51, 5.018], [3.415, 5.372, 10.065], [8.541, 0.359, 9.482], [4.947, 6.883, 5.326], [4.219, 8.822, 7.527], [9.287, 6.784, 2.698], [8.222, 3.406, 8.42], [8.364, 3.187, 5.185], [5.744, 3.28, 0.156], [7.382, 4.159, 2.595], [6.555, 7.045, 2.799], [4.103, 2.551, 8.787], [8.197, 9.508, 1.632], [10.088, 3.08, 2.738], [7.851, 7.675, 5.231], [1.772, 5.094, 2.427], [2.37, 0.802, 7.076], [5.541, 0.035, 10.17], [8.707, 7.794, 8.165], [8.663, 0.13, 4.546]], "Ta": [[1.427, 0.357, 3.923], [4.082, 8.832, 2.886], [5.795, 3.638, 5.871], [1.412, 3.715, 5.301]]}}, "run_times": ["a learned potential's quench at 7 K/ps in LAMMPS, 4 melts to a run, 4 runs (399 to 401 atoms): 4,406 to 8,257 s each on 4 vCPUs (AMD EPYC).", "a learned potential's quench of 6 small cells in LAMMPS (80 atoms): 295 s on 4 vCPUs (AMD EPYC).", "r²SCAN relaxation, 6 runs (78 to 83 atoms): 32 to 97 s each on 16 vCPUs (AMD EPYC, Intel Xeon).", "r²SCAN single point, 6 runs (78 to 83 atoms): 8 to 13 s each on 16 vCPUs (AMD EPYC).", "HSE06 single point, 6 runs (78 to 83 atoms): 14 to 29 s each on 16 vCPUs (AMD EPYC)."]}